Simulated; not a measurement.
{"reaction": "WF6 + Si2Cl6 → W(SiCl3)F5 + SiCl3F", "what": "Silylation in the gas: F on W changes places with SiCl3 on the Si of Si2Cl6.", "about": "One reaction of two uncharged molecules in the gas. The first is a precursor for atomic layer or chemical vapour deposition, a fragment of one or the product of its earlier exchanges, and the other a co-reactant, etchant, by-product or radical that it may meet. Such reactions run where doses overlap, and are only analogues of those on a surface. The reaction was listed by rule, so the same pair may react faster in another way, and its molecules may never have been made. Each is taken as a monomer, though some, such as BH3 and many of Al's, dimerise. Formulas show which atoms are joined, and no multiple bonds.", "method": {"program": "PySCF 2.15.1, in Gaussian basis sets with density fitting. Elements beyond Kr have scalar-relativistic core potentials, and lighter ones no relativity.", "search": "The learned potential OrbMol-v2 searched each molecule's shapes, conformers and spins. It sought the path from random guesses with the bonds half made, and by drawing the free molecules together, and followed each saddle down on both sides. Isomers of one complex are taken to interconvert freely.", "structures": "The lowest few forms of each molecule and the lowest path's saddles were relaxed in ωB97X-D3(BJ), in def2-TZVP with def2-SVP on C and H. So were that path's intermediates, and the reactants' complex and the deepest one where the potential binds them by over 34 kJ/mol, in one whole spin. That functional also gave the harmonic vibrations (by finite differences), the dipoles, the Mayer bond orders and the Hirshfeld charges, whose free atoms are spherical, spin-restricted Hartree–Fock ones.", "energies": "Single points on those structures in def2-TZVPD, with no counterpoise correction. ωB97M-V is the main method, and each molecule has the spin that is lowest in it. Open shells are unrestricted, and so is a singlet saddle, pair's complex or molecule with a partly filled d shell, where ωB97X-D3(BJ) finds that lower. Those states were tested for stability only in that functional, from which the others start. The d⁰ molecules of Cr, Ru and Os were tested too, unless a doubt says otherwise, but are taken as open shells only where all four functionals prefer that by 8 kJ/mol or more, since exact exchange favours it. Other singlet molecules are restricted and untested. r²SCAN has no exact exchange, and usually puts barriers too low. Spin–orbit coupling is left out, but for the levels of free O, OH and halogen atoms, which are from separate first-order PBE0 runs in our DFT code.", "CCSD(T)": "On restricted Hartree–Fock orbitals with a frozen core, in def2-TZVPP, plus MP2's change on going to def2-QZVPP. It isn't extrapolated to a complete basis. Transition metals' outer s and p shells, and the d shells of Ga to Br and In to I, are correlated in these valence bases with no counterpoise correction, which overbinds their saddles and complexes (by up to 26 kJ/mol, or 39%, in a few tests in MP2).", "thermal_terms": "Ideal gases at 1 bar, of rigid rotors with unscaled harmonic vibrations, each in one conformer. The entropy of modes under about 100 cm⁻¹ is damped by Grimme's formula. All the methods share these terms.", "rates": "Transition-state theory from the free reactants over each saddle, with Eckart's tunnelling. That is in series with their meeting, as hard spheres 5 Å across, and with the products' parting, by detailed balance with such a meeting (or for a single product, with its falling apart at kT/h). They're forward rates, in the limit of high pressure, with any complex in a steady state. An error of 10 kJ/mol changes one eightfold at 300 °C. The shared entropies' error can be tenfold too, and isn't in the spread."}, "known_errors": ["Against measurements on small molecules, ωB97M-V missed three of our five marks. Its reaction enthalpies are off by 7 kJ/mol on average (8%) in 27 cases with no transition metal, which passed, and by 20 (24%) in 14 with one, which missed. Its 16 rates of abstraction are off threefold on average, which passed. Its 12 other rates are off twentyfold, and their changes between like cases by 106%, which missed. The worst are its only two of transition metals: Ti(NMe2)4 with NH3 is ten million times too slow, for no known reason, and Fe(CO)4 with H2, which changes spin, 20,000 times too fast. Its 20 activation energies are off by 7 kJ/mol (42%), which missed. In that order CCSD(T), which lacks that Ti case, is off by 6%, 16%, elevenfold, eightfold and 21%. Four more cases have no calculated rate. Nearly all the rates are of silanes and germanes, and none is of Mo, W, Ru, Rh or Ir, nor of an exchange between centres, a silylation, an addition to an oxo or a transfer of O.", "In 47 random cases with a rate, most of them small, a separate search from other random starts gave one over ten times higher in 1 (2%), by 300,000 times, and over ten times lower in 2.", "DFT refines only the potential's lowest saddle for a stage, unless that fails. "], "molecules": {"WF6": {"spin": "singlet", "reacting_bonds": ["W–F 1.84 Å, order 1.09"], "charges_e": ["W +0.99"], "dipole_D": 0.0, "symmetry_number": 24}, "Si2Cl6": {"spin": "singlet", "reacting_bonds": ["Si–Si 2.31 Å, order 0.90"], "charges_e": ["Si +0.24"], "dipole_D": 0.0, "symmetry_number": 6}, "W(SiCl3)F5": {"spin": "singlet", "reacting_bonds": ["W–Si 2.57 Å, order 0.87"], "charges_e": ["W +0.82"], "dipole_D": 0.58, "symmetry_number": 1}, "SiCl3F": {"spin": "singlet", "reacting_bonds": ["Si–F 1.58 Å, order 1.18"], "charges_e": ["Si +0.42"], "dipole_D": 0.54, "symmetry_number": 3}}, "reaction_enthalpy_at_298_K_kJ_mol": {"ωB97M-V": 19.0, "PW6B95-D3(BJ)": 22.7, "PBE0-D3(BJ)": 34.9, "r²SCAN-D4": 36.7, "CCSD(T)": 18.6, "range": "18.1 kJ/mol, 69% of their mean size", "signs": "agree"}, "of_which_zero_point_kJ_mol": 0.2, "reaction_entropy_at_298_K_J_mol_K": 31.7, "ωB97M-V_reaction_free_energy_at_1_bar_kJ_mol": {"100 °C": 7.4, "200 °C": 4.4, "300 °C": 1.6, "400 °C": -1.3}, "paths": [{"whole_spin": "singlet", "tries": 128, "path": "The lowest found. A lower one may exist.", "stages": [{"imaginary_mode_cm-1": "116i", "enthalpy_over_the_free_reactants_at_298_K_kJ_mol": {"ωB97M-V": 252.0, "PW6B95-D3(BJ)": 231.6, "PBE0-D3(BJ)": 247.4, "r²SCAN-D4": 238.5, "range": "20.4 kJ/mol, 8% of their mean size", "signs": "agree"}, "of_which_zero_point_kJ_mol": 3.3, "entropy_at_298_K_J_mol_K": -181.5, "parting": ["W–F 2.07 Å, order 0.46", "Si–Si 2.53 Å, order 0.68"], "forming": ["W–Si 3.47 Å, order 0.22", "Si–F 1.75 Å, order 0.64"], "charge_on_the_first_reactants_atoms_e": 0.28, "structure_Å": "W 0.00 0.00 0.00; F 1.79 -0.06 0.25; F 0.01 1.77 0.41; F -0.66 -0.07 1.70; F -1.49 0.24 -1.00; F 0.61 -0.83 -1.80; F -0.23 -1.81 0.20; Cl 3.25 0.35 -3.03; Si 1.22 0.02 -3.19; Cl 1.41 -1.82 -4.16; Cl -0.31 0.70 -4.39; Si 1.10 2.37 -2.28; Cl -0.72 3.27 -1.99; Cl 2.38 2.99 -0.79; Cl 1.84 3.27 -3.97"}]}], "rates": {"°C": [100, 200, 300, 400], "log10_rate_constant_cm3_per_molecule_and_s": {"ωB97M-V": [-51.2, -43.7, -38.7, -35.2], "PW6B95-D3(BJ)": [-48.4, -41.4, -36.8, -33.6], "PBE0-D3(BJ)": [-50.6, -43.2, -38.3, -34.8], "r²SCAN-D4": [-49.4, -42.2, -37.5, -34.1], "range": [2.8, 2.3, 1.9, 1.6]}, "ωB97M-V_log10_chance_per_collision": [-41.5, -34.0, -29.1, -25.6], "ωB97M-V_limited_at_300_°C_by": "a saddle", "ωB97M-V_tunnelling_factor_at_the_highest_saddle": [1.0, 1.0, 1.0, 1.0]}, "run_times": ["search over shapes, conformers and spins, with the learned potential OrbMol-v2, 4 runs (5 to 10 atoms): 20 to 37 s each on 4 vCPUs (AMD EPYC, Intel Xeon).", "ωB97X-D3(BJ) relaxations and vibrations, and single points in four functionals, in PySCF, 3 runs (5 to 8 atoms): 98 to 576 s each on 8 vCPUs (AMD EPYC).", "ωB97X-D3(BJ) relaxations and vibrations, and single points in four functionals, in PySCF (10 atoms): 1,021 s on 16 vCPUs (AMD EPYC).", "search for a reaction's path, with the learned potential OrbMol-v2, 2 runs (15 atoms): 218 to 443 s each on 16 vCPUs (AMD EPYC, Intel Xeon).", "ωB97X-D3(BJ) saddle search and vibrations, and single points in four functionals, in PySCF (15 atoms): 2,539 s on 32 vCPUs (AMD EPYC).", "CCSD(T) in a triple-zeta basis, and MP2 in that and a quadruple-zeta one, in PySCF, 2 runs (7 to 8 atoms): 630 to 1,452 s each on 16 vCPUs (AMD EPYC).", "CCSD(T) in a triple-zeta basis, and MP2 in that and a quadruple-zeta one, in PySCF (10 atoms): 3,009 s on 32 vCPUs (AMD EPYC).", "CCSD(T) in a triple-zeta basis, and MP2 in that and a quadruple-zeta one, in PySCF (5 atoms): 212 s on 8 vCPUs (AMD EPYC)."]}